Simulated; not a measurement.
{"series": "Reactions with HI in the gas: addition, by its H–I, at a precursor's O", "what_changes": "the precursor, which may be a fragment of one or the product of its earlier exchanges, and may never have been made", "about": "These values are gathered from the members' own records, and the series may have further members that aren't given here. A pair of members is compared in the methods that have both. The methods disagree on it if two put it in opposite orders, each by more than any stated margin, and it's otherwise too close to tell if one is within that margin. Signs are counted likewise. A percentage is null where the mean size is within the margin. Agreement between methods doesn't show that they're right.", "quantities": [{"quantity": "the reaction's enthalpy at 298 K, in kJ/mol", "methods_and_checks": ["Single points in def2-TZVPD in PySCF, on ωB97X-D3(BJ) structures (or in a few cases ωB97X-V's) that the learned potential OrbMol-v2 proposed, with harmonic thermal terms. Each is one reaction of free molecules in the gas, which was listed by rule, and the pair may react faster in another way. Against measurements on small molecules, ωB97M-V missed three of our five marks. Its reaction enthalpies are off by 7 kJ/mol on average (8%) in 27 cases with no transition metal, which passed, and by 20 (24%) in 14 with one, which missed. Its 16 rates of abstraction are off threefold on average, which passed. Its 12 other rates are off twentyfold, and their changes between like cases by 106%, which missed. The worst are its only two of transition metals: Ti(NMe2)4 with NH3 is ten million times too slow, for no known reason, and Fe(CO)4 with H2, which changes spin, 20,000 times too fast. Its 20 activation energies are off by 7 kJ/mol (42%), which missed. In that order CCSD(T), which lacks that Ti case, is off by 6%, 16%, elevenfold, eightfold and 21%. Four more cases have no calculated rate. Nearly all the rates are of silanes and germanes, and none is of Mo, W, Ru, Rh or Ir, nor of an exchange between centres, a silylation, an addition to an oxo or a transfer of O."], "members": [{"member": "CrO2Cl2 + HI → CrO(OH)Cl2I (CrO(OH)Cl2I as a triplet)", "note": "Its own record has doubts.", "ωB97M-V": -47.7, "PW6B95-D3(BJ)": -52.4, "PBE0-D3(BJ)": -50.5, "r²SCAN-D4": -2.5}, {"member": "MoO2(acac)2 + HI → MoO(acac)2(OH)I (acac is acetylacetonate, C5H7O2)", "note": "Its own record has doubts.", "ωB97M-V": 18.9, "PW6B95-D3(BJ)": 5.4, "PBE0-D3(BJ)": -2.0, "r²SCAN-D4": 4.0}, {"member": "MoO2Br2 + HI → MoO(OH)Br2I", "note": "Its own record has doubts.", "ωB97M-V": 9.6, "PW6B95-D3(BJ)": -2.4, "PBE0-D3(BJ)": -4.9, "r²SCAN-D4": 1.0}, {"member": "MoO2Cl2 + HI → MoO(OH)Cl2I", "note": "Its own record has doubts.", "ωB97M-V": 7.7, "PW6B95-D3(BJ)": -2.5, "PBE0-D3(BJ)": -5.6, "r²SCAN-D4": -1.7}, {"member": "MoO2F2 + HI → MoO(OH)F2I", "note": "Its own record has doubts.", "ωB97M-V": -18.7, "PW6B95-D3(BJ)": -25.4, "PBE0-D3(BJ)": -29.1, "r²SCAN-D4": -32.4}, {"member": "MoO2I2 + HI → MoO(OH)I3", "note": "Its own record has doubts.", "ωB97M-V": 7.5, "PW6B95-D3(BJ)": -6.5, "PBE0-D3(BJ)": -7.8, "r²SCAN-D4": 1.6}, {"member": "MoOCl3 + HI → Mo(OH)Cl3I", "note": "Its own record has doubts.", "ωB97M-V": 8.9, "PW6B95-D3(BJ)": -10.0, "PBE0-D3(BJ)": -12.4, "r²SCAN-D4": -12.6}, {"member": "MoOCl4 + HI → Mo(OH)Cl4I", "note": "Its own record has doubts.", "ωB97M-V": 91.7, "PW6B95-D3(BJ)": 59.7, "PBE0-D3(BJ)": 59.6, "r²SCAN-D4": 56.0}, {"member": "MoOF4 + HI → Mo(OH)F4I", "note": "Its own record has doubts.", "ωB97M-V": 79.3, "PW6B95-D3(BJ)": 59.8, "PBE0-D3(BJ)": 57.0, "r²SCAN-D4": 44.1}, {"member": "OsO4 + HI → OsO3(OH)I", "note": "Its own record has doubts.", "ωB97M-V": 48.4, "PW6B95-D3(BJ)": 39.4, "PBE0-D3(BJ)": 36.2, "r²SCAN-D4": 37.4}, {"member": "RuO4 + HI → RuO3(OH)I", "note": "Its own record has doubts.", "ωB97M-V": 68.4, "PW6B95-D3(BJ)": 53.1, "PBE0-D3(BJ)": 55.7, "r²SCAN-D4": 55.8}, {"member": "RuOF4 + HI → Ru(OH)F4I (Ru(OH)F4I as a triplet)", "note": "Its own record has doubts.", "ωB97M-V": -68.1, "PW6B95-D3(BJ)": -60.7, "PBE0-D3(BJ)": -67.5, "r²SCAN-D4": -62.0}, {"member": "VOCl3 + HI → V(OH)Cl3I", "note": "Its own record has doubts.", "ωB97M-V": 84.6, "PW6B95-D3(BJ)": 59.1, "PBE0-D3(BJ)": 59.2, "r²SCAN-D4": 53.6}, {"member": "WO2Cl2 + HI → WO(OH)Cl2I", "note": "Its own record has doubts.", "ωB97M-V": -26.8, "PW6B95-D3(BJ)": -33.4, "PBE0-D3(BJ)": -37.3, "r²SCAN-D4": -31.6}, {"member": "WOCl4 + HI → W(OH)Cl4I", "note": "Its own record has doubts.", "ωB97M-V": 52.8, "PW6B95-D3(BJ)": 30.1, "PBE0-D3(BJ)": 28.5, "r²SCAN-D4": 29.2}, {"member": "WOF4 + HI → W(OH)F4I", "note": "Its own record has doubts.", "ωB97M-V": 22.6, "PW6B95-D3(BJ)": 11.0, "PBE0-D3(BJ)": 8.6, "r²SCAN-D4": 2.8}], "agreement": {"margin": 4.0, "all methods": {"on_each_member's_sign": {"agree": 9, "disagree": 4, "too_close_to_tell": 3}, "on_each_pair's_order": {"agree": 95, "disagree": 5, "too_close_to_tell": 20}}, "PW6B95-D3(BJ) against ωB97M-V": {"on_each_member's_sign": {"agree": 12, "disagree": 2, "too_close_to_tell": 2}, "on_each_pair's_order": {"agree": 109, "disagree": 1, "too_close_to_tell": 10}, "mean_difference": -13.4, "mean_absolute_difference_as_percent_of_the_mean_size": 34.7, "mean_absolute_difference_in_changes_between_members_as_percent_of_their_mean_size": 18.9}, "PBE0-D3(BJ) against ωB97M-V": {"on_each_member's_sign": {"agree": 11, "disagree": 4, "too_close_to_tell": 1}, "on_each_pair's_order": {"agree": 104, "disagree": 1, "too_close_to_tell": 15}, "mean_difference": -15.7, "mean_absolute_difference_as_percent_of_the_mean_size": 38.2, "mean_absolute_difference_in_changes_between_members_as_percent_of_their_mean_size": 17.4}, "r²SCAN-D4 against ωB97M-V": {"on_each_member's_sign": {"agree": 9, "disagree": 1, "too_close_to_tell": 6}, "on_each_pair's_order": {"agree": 98, "disagree": 5, "too_close_to_tell": 17}, "mean_difference": -12.3, "mean_absolute_difference_as_percent_of_the_mean_size": 45.2, "mean_absolute_difference_in_changes_between_members_as_percent_of_their_mean_size": 35.4}}}, {"quantity": "the enthalpy of the fastest path's highest saddle over the free reactants at 298 K, in kJ/mol", "methods_and_checks": ["Single points in def2-TZVPD in PySCF, on ωB97X-D3(BJ) structures (or in a few cases ωB97X-V's) that the learned potential OrbMol-v2 proposed, with harmonic thermal terms. Each is one reaction of free molecules in the gas, which was listed by rule, and the pair may react faster in another way. Against measurements on small molecules, ωB97M-V missed three of our five marks. Its reaction enthalpies are off by 7 kJ/mol on average (8%) in 27 cases with no transition metal, which passed, and by 20 (24%) in 14 with one, which missed. Its 16 rates of abstraction are off threefold on average, which passed. Its 12 other rates are off twentyfold, and their changes between like cases by 106%, which missed. The worst are its only two of transition metals: Ti(NMe2)4 with NH3 is ten million times too slow, for no known reason, and Fe(CO)4 with H2, which changes spin, 20,000 times too fast. Its 20 activation energies are off by 7 kJ/mol (42%), which missed. In that order CCSD(T), which lacks that Ti case, is off by 6%, 16%, elevenfold, eightfold and 21%. Four more cases have no calculated rate. Nearly all the rates are of silanes and germanes, and none is of Mo, W, Ru, Rh or Ir, nor of an exchange between centres, a silylation, an addition to an oxo or a transfer of O."], "members": [{"member": "MoO2(acac)2 + HI → MoO(acac)2(OH)I (acac is acetylacetonate, C5H7O2)", "note": "Its own record has doubts.", "ωB97M-V": 59.8, "PW6B95-D3(BJ)": 50.9, "PBE0-D3(BJ)": 43.3, "r²SCAN-D4": 31.8}, {"member": "MoO2Br2 + HI → MoO(OH)Br2I", "note": "Its own record has doubts.", "ωB97M-V": 68.1, "PW6B95-D3(BJ)": 56.4, "PBE0-D3(BJ)": 47.4, "r²SCAN-D4": 45.9}, {"member": "MoO2Cl2 + HI → MoO(OH)Cl2I", "note": "Its own record has doubts.", "ωB97M-V": 68.6, "PW6B95-D3(BJ)": 59.2, "PBE0-D3(BJ)": 49.1, "r²SCAN-D4": 46.4}, {"member": "MoO2F2 + HI → MoO(OH)F2I", "note": "Its own record has doubts.", "ωB97M-V": 59.4, "PW6B95-D3(BJ)": 54.7, "PBE0-D3(BJ)": 43.2, "r²SCAN-D4": 35.4}, {"member": "MoO2I2 + HI → MoO(OH)I3", "note": "Its own record has doubts.", "ωB97M-V": 62.8, "PW6B95-D3(BJ)": 48.2, "PBE0-D3(BJ)": 40.6, "r²SCAN-D4": 41.1}, {"member": "MoOCl3 + HI → Mo(OH)Cl3I", "note": "Its own record has doubts.", "ωB97M-V": 57.6, "PW6B95-D3(BJ)": 44.2, "PBE0-D3(BJ)": 34.3, "r²SCAN-D4": 31.7}, {"member": "MoOCl4 + HI → Mo(OH)Cl4I", "note": "Its own record has doubts.", "ωB97M-V": 123.8, "PW6B95-D3(BJ)": 99.2, "PBE0-D3(BJ)": 93.5, "r²SCAN-D4": 87.0}, {"member": "MoOF4 + HI → Mo(OH)F4I", "note": "Its own record has doubts.", "ωB97M-V": 126.8, "PW6B95-D3(BJ)": 110.9, "PBE0-D3(BJ)": 102.3, "r²SCAN-D4": 88.3}, {"member": "OsO4 + HI → OsO3(OH)I", "note": "Its own record has doubts.", "ωB97M-V": 91.8, "PW6B95-D3(BJ)": 79.0, "PBE0-D3(BJ)": 69.0, "r²SCAN-D4": 60.3}, {"member": "VOCl3 + HI → V(OH)Cl3I", "note": "Its own record has doubts.", "ωB97M-V": 115.0, "PW6B95-D3(BJ)": 90.5, "PBE0-D3(BJ)": 82.4, "r²SCAN-D4": 71.2}, {"member": "WO2Cl2 + HI → WO(OH)Cl2I", "note": "Its own record has doubts.", "ωB97M-V": 47.8, "PW6B95-D3(BJ)": 40.8, "PBE0-D3(BJ)": 30.8, "r²SCAN-D4": 29.8}, {"member": "WOCl4 + HI → W(OH)Cl4I", "note": "Its own record has doubts.", "ωB97M-V": 107.3, "PW6B95-D3(BJ)": 88.5, "PBE0-D3(BJ)": 81.9, "r²SCAN-D4": 78.5}, {"member": "WOF4 + HI → W(OH)F4I", "note": "Its own record has doubts.", "ωB97M-V": 101.3, "PW6B95-D3(BJ)": 90.3, "PBE0-D3(BJ)": 83.0, "r²SCAN-D4": 74.8}], "agreement": {"margin": 4.0, "all methods": {"on_each_member's_sign": {"agree": 13, "disagree": 0}, "on_each_pair's_order": {"agree": 64, "disagree": 2, "too_close_to_tell": 12}}, "PW6B95-D3(BJ) against ωB97M-V": {"on_each_member's_sign": {"agree": 13, "disagree": 0}, "on_each_pair's_order": {"agree": 65, "disagree": 0, "too_close_to_tell": 13}, "mean_difference": -13.6, "mean_absolute_difference_as_percent_of_the_mean_size": 16.3, "mean_absolute_difference_in_changes_between_members_as_percent_of_their_mean_size": 21.6}, "PBE0-D3(BJ) against ωB97M-V": {"on_each_member's_sign": {"agree": 13, "disagree": 0}, "on_each_pair's_order": {"agree": 67, "disagree": 0, "too_close_to_tell": 11}, "mean_difference": -22.3, "mean_absolute_difference_as_percent_of_the_mean_size": 26.5, "mean_absolute_difference_in_changes_between_members_as_percent_of_their_mean_size": 18.0}, "r²SCAN-D4 against ωB97M-V": {"on_each_member's_sign": {"agree": 13, "disagree": 0}, "on_each_pair's_order": {"agree": 66, "disagree": 1, "too_close_to_tell": 11}, "mean_difference": -28.3, "mean_absolute_difference_as_percent_of_the_mean_size": 33.7, "mean_absolute_difference_in_changes_between_members_as_percent_of_their_mean_size": 26.5}}}]}